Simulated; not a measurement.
{"formula": "PSe2", "space_group": "C2/m", "property": "band gap", "method": {"name": "HSE06, without phonons or spin–orbit coupling, but for the values that name the coupling", "program": "dft", "known_error": "In our tests on 27 semiconductors to which it gave under 1 eV, HSE06 missed the measured gap by 0.2 eV on average."}, "notes": ["HSE06's band edges were sought on its k-mesh, at points where the ground state's bands lie at or near their edges, and where its own levels pointed to a narrower gap. So a place that symmetry doesn't fix is usually taken from those bands, and is only rough.", "Coordinates of k are in the reciprocal axes of the conventional cell."], "values": {"band_gap_eV": 0.88, "gap_type": "indirect", "valence_top_at": "near k = (1, 0.21, 0)", "conduction_bottom_at": "near k = (0.53, 0, −0.42)", "least_direct_gap_eV": 1.1, "least_direct_gap_at": "near k = (0.89, 0.22, −0.4)", "band_gap_with_spin_orbit_eV": 0.88}, "structure": {"cell": {"a": 15.196, "b": 3.729, "c": 11.907, "beta": 123.01}, "sites": [["P", "4i", 0.1346, 0, 0.4491], ["P", "4i", 0.178, 0, 0.0494], ["Se", "4i", 0.1757, 0, 0.8572], ["Se", "4i", 0.2959, 0, 0.6433], ["Se", "4i", 0.4072, 0, 0.4336], ["Se", "4i", 0.467, 0, 0.0702]], "relaxed_in": "r²SCAN+rVV10", "starting_structure": "a guess, made by putting other elements into another crystal's structure, and relaxing or resizing it with learned potentials"}, "ground_state": {"method": "r²SCAN+rVV10", "program": "dft", "energy_above_hull_meV_per_atom": 117, "band_gap_eV": 0.54, "magnetic_order": "none"}, "notes_on_the_results": {"notes": ["Spin–orbit coupling doesn't change the gap in r²SCAN on this structure, and so is taken not to change HSE06's."]}, "run_times": {"this_property": ["HSE06 single point with band energies (12 atoms, 54 k-points, bands at 7 k-points): 29 s on 16 vCPUs (AMD EPYC).", "r²SCAN single point, 2 runs (12 atoms): 9 s (36 k-points) and 22 s (144 k-points) on 4 vCPUs (AMD EPYC).", "r²SCAN single point with band energies, 2 runs (12 atoms, 80 k-points): 8 s (bands at 40 k-points) and 15 s (bands at 148 k-points) on 16 vCPUs (AMD EPYC).", "r²SCAN single point with band energies, 2 runs (12 atoms, 80 k-points, bands at 15 k-points): 17 to 20 s each on 4 vCPUs (AMD EPYC).", "r²SCAN+SOC single point with band energies (12 atoms, 54 k-points, with a search for the band edges over many further k-points): 16 s on 16 vCPUs (AMD EPYC).", "Together these used 23 vCPU-minutes.", "Of these, the runs added for a study of the band edges with spin–orbit coupling (methods run: r²SCAN, r²SCAN+SOC) used 15 vCPU-minutes.", "A calculation may also rest on runs that weren't added for it."]}}